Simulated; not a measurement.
{"formula": "LaNiGa2Al4", "space_group": "P4/mmm", "property": "orbital make-up of the electronic states", "method": {"name": "r²SCAN, with Löwdin's projections of the states", "program": "our DFT code", "known_error": "In our tests on 61 crystals, our DFT code and VASP agreed within 0.05 eV on a centre and 1 point on a share nine times in ten, but another choice of orbitals often changes a share by 10 to 60% of itself, and typically moves a centre by 0.1 eV, or by 0.3 for an early metal's d and 0.7 for a metal's p."}, "notes": ["Our DFT code projects the states on free atoms' orbitals, made orthogonal by Löwdin's method, and our own script averages over energy, so counts and shares are approximate.", "A shell's centre is the mean energy of the middle 80% of its filled states, over all its element's atoms, and its marks are the means around their 10% and 90% points. Its count includes its share of the bonds, so a formally empty shell has one too.", "Energies are from the Fermi level, and states are counted down to −12 eV, or −17 for La 5d, Ga 4s, Ga 4p and Al 3p. A shell may have gaps between its marks, so its centre is a mean and needn't be a level. Weight in a distant band can pull a mark far out, and the centre too.", "Densities of states are of both spins, and are converged to about 5%, except beside narrow peaks and in dips. Those at the Fermi level are averaged over about 0.1 eV, so beside a steep edge they take in its tail.", "The rest of the states lies in shells that aren't named, such as most elements' outer s, or in no orbital, as between the atoms. Most metals' empty p shells aren't projected on, so their neighbours' counts and shares take in part of that weight.", "The d shell of La is wide enough to take in part of the neighbours' states, so its weight in the filled states and at the Fermi level can be too high.", "The f shell of La is empty in the free atom, so its count is mixed in from other states, and its weight in the filled states and at the Fermi level depends much on the projection."], "structure": {"cell": {"a": 4.201, "c": 8.144}, "sites": [["La", "1a", 0, 0, 0], ["Ni", "1b", 0, 0, 0.5], ["Ga", "2h", 0.5, 0.5, 0.1498], ["Al", "4i", 0, 0.5, 0.3388]], "relaxed_in": "r²SCAN", "starting_structure": "a guess, made by putting other elements into another crystal's structure, and relaxing or resizing it with learned potentials"}, "values": {"filled_shells": {"La 5d": {"electrons_per_atom": 2.2, "centre_eV": -2.71, "lower_mark_eV": -7.3, "upper_mark_eV": -0.6}, "La 4f": {"electrons_per_atom": 0.2, "centre_eV": -1.56, "lower_mark_eV": -4.7, "upper_mark_eV": -0.2}, "Ni 3d": {"electrons_per_atom": 8.9, "centre_eV": -2.55, "lower_mark_eV": -3.7, "upper_mark_eV": -1.6}, "Ga 4s": {"electrons_per_atom": 1.0, "centre_eV": -7.25, "lower_mark_eV": -9.5, "upper_mark_eV": -3.1}, "Ga 4p": {"electrons_per_atom": 2.3, "centre_eV": -3.19, "lower_mark_eV": -7.2, "upper_mark_eV": -1.0}, "Al 3p": {"electrons_per_atom": 2.1, "centre_eV": -3.76, "lower_mark_eV": -8.2, "upper_mark_eV": -1.0}}, "states_at_the_fermi_level_per_eV_per_atom": 0.18, "mean_states_per_eV_per_atom_in_ranges_from_the_fermi_level": {"−1.5 to 0 eV": 0.34, "−0.3 to 0 eV": 0.21, "0 to 0.3 eV": 0.18, "0 to 1.5 eV": 0.35}, "shares_at_the_fermi_level_percent": {"Al 3p": 34, "Ga 4p": 24, "La 5d": 15, "La 4f": 7, "Ni 3d": 5, "Ga 4s": 3, "the rest": 12}, "states_at_the_fermi_level_per_eV_per_atom_of_its_element": {"La 5d": 0.21, "La 4f": 0.099, "Ni 3d": 0.07, "Ga 4s": 0.019, "Ga 4p": 0.17, "Al 3p": 0.12}}, "ground_state": {"method": "r²SCAN", "program": "our DFT code", "energy_above_hull_meV_per_atom": 0, "magnetic_order": "none"}, "notes_on_the_results": {"notes": ["Within 1.5 eV of the Fermi level the density of states, per eV and atom and averaged over about 0.1 eV, is highest (0.66) at the upper end of that range. Within 1.5 eV of the Fermi level it is lowest (0.17) at +0.30 eV."]}, "run_times": {"this_property": ["Our DFT code, r²SCAN single point with density of states (8 atoms, 405 k-points, 2,048-point k-mesh for the density of states): 12 s on 16 vCPUs (AMD EPYC)."]}}